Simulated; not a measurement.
{"formula": "Cu2Au6Al", "space_group": "Fmmm", "property": "Bader charges", "method": {"name": "r²SCAN, with Bader's analysis of the density", "program": "our DFT code", "known_error": "In our tests on over 100 crystals, our DFT code's and VASP's mean charges of an element differed by 0.01 e in the median, and by about 0.3 e at most, in perchlorates, where our DFT code's match a calculation with all the electrons."}, "notes": ["Sites are numbered by element in the order of the structure's list, and are given only where an element's atoms differ by 0.05 e or more.", "A Bader charge is not an oxidation state: in a salt it's usually smaller, and in an alloy it also counts how the atoms share the space.", "Our own script averages the atoms' charges, and gives any maximum of the density on a bond between two like atoms of a non-metal or metalloid to those atoms.", "Electrons between the atoms, as in an electride, count as an atom's unless the density has a maximum there.", "The values leave out spin–orbit coupling."], "caution": "The crystal's structure or ground state is in some doubt; see the notes after the results.", "values": {"mean_charges_e": {"Cu": 0.36, "Au": -0.46, "Al": 2.03}, "charges_of_unlike_sites_e": {"Au1": -0.57, "Au2": -0.4}, "mean_basin_volumes_Å3": {"Cu": 10.9, "Au": 19.2, "Al": 5.9}}, "structure": {"cell": {"a": 4.151, "b": 11.223, "c": 12.244}, "sites": [["Cu", "8i", 0, 0, 0.3293], ["Au", "8h", 0, 0.3502, 0], ["Au", "16m", 0, 0.1548, 0.1655], ["Al", "4a", 0, 0, 0]], "relaxed_in": "r²SCAN", "starting_structure": "a guess, made by putting other elements into another crystal's structure, and relaxing or resizing it with learned potentials"}, "ground_state": {"method": "r²SCAN", "program": "our DFT code", "energy_above_hull_meV_per_atom": 0, "magnetic_order": "none"}, "notes_on_the_results": {"notes": ["The remaining notes are on the crystal's structure and ground state.", "Learned potentials relaxed some other structures of this formula and put them higher, and DFT didn't calculate them, so one may still be lower."]}, "run_times": {"this_property": ["Our DFT code, r²SCAN single point with Bader charges (9 atoms, 648 k-points): 32 s on 4 vCPUs (AMD EPYC)."]}}